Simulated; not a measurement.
{"formula": "CaPtAl9", "space_group": "P6_3/mmc", "property": "orbital make-up of the electronic states", "method": {"name": "r²SCAN, with Löwdin's projections of the states", "program": "our DFT code", "known_error": "In our tests on 61 crystals, our DFT code and VASP agreed within 0.05 eV on a centre and 1 point on a share nine times in ten, but another choice of orbitals often changes a share by 10 to 60% of itself, and typically moves a centre by 0.1 eV, or by 0.3 for an early metal's d and 0.7 for a metal's p."}, "notes": ["Our DFT code projects the states on free atoms' orbitals, made orthogonal by Löwdin's method, and our own script averages over energy, so counts and shares are approximate.", "A shell's centre is the mean energy of the middle 80% of its filled states, over all its element's atoms, and its marks are the means around their 10% and 90% points. Its count includes its share of the bonds, so a formally empty shell has one too.", "Energies are from the Fermi level, and states are counted down to −12 eV, or −17 for Al 3p. A shell may have gaps between its marks, so its centre is a mean and needn't be a level. Weight in a distant band can pull a mark far out, and the centre too.", "Densities of states are of both spins, and are converged to about 5%, except beside narrow peaks and in dips. Those at the Fermi level are averaged over about 0.1 eV, so beside a steep edge they take in its tail.", "The rest of the states lies in shells that aren't named, such as most elements' outer s, or in no orbital, as between the atoms. Most metals' empty p shells aren't projected on, so their neighbours' counts and shares take in part of that weight.", "The empty d shell of Ca is projected on for the shares, and not for the counts.", "The d shell of Ca is wide enough to take in part of the neighbours' states, so its weight at the Fermi level can be too high.", "These states are calculated without spin–orbit coupling, which would split Pt 5d."], "structure": {"cell": {"a": 7.586, "c": 8.123}, "sites": [["Ca", "2b", 0, 0, 0.25], ["Pt", "2c", "1/3", "2/3", 0.25], ["Al", "6h", 0.5284, 0.0568, 0.25], ["Al", "12k", 0.2067, 0.4134, 0.0094]], "relaxed_in": "r²SCAN", "starting_structure": "a guess, made by putting other elements into another crystal's structure, and relaxing or resizing it with learned potentials"}, "values": {"filled_shells": {"Pt 5d": {"electrons_per_atom": 9.0, "centre_eV": -5.3, "lower_mark_eV": -6.6, "upper_mark_eV": -3.2}, "Al 3p": {"electrons_per_atom": 2.2, "centre_eV": -3.92, "lower_mark_eV": -8.3, "upper_mark_eV": -0.9}}, "states_at_the_fermi_level_per_eV_per_atom": 0.29, "mean_states_per_eV_per_atom_in_ranges_from_the_fermi_level": {"−1.5 to 0 eV": 0.32, "−0.3 to 0 eV": 0.3, "0 to 0.3 eV": 0.31, "0 to 1.5 eV": 0.38}, "shares_at_the_fermi_level_percent": {"Al 3p": 57, "Ca 3d": 8, "Pt 5d": 4, "the rest": 31}, "states_at_the_fermi_level_per_eV_per_atom_of_its_element": {"Ca 3d": 0.26, "Pt 5d": 0.13, "Al 3p": 0.2}}, "ground_state": {"method": "r²SCAN", "program": "our DFT code", "energy_above_hull_meV_per_atom": 49, "magnetic_order": "none"}, "notes_on_the_results": {"notes": ["Within 1.5 eV of the Fermi level the density of states, per eV and atom and averaged over about 0.1 eV, is highest (0.55) at +0.75 eV. Within 1.5 eV of the Fermi level it is lowest (0.27) at −1.10 eV."]}, "run_times": {"this_property": ["Our DFT code, r²SCAN single point with density of states, 2 runs (22 atoms, 180 k-points, 800-point k-mesh for the density of states): 19 to 21 s each on 16 vCPUs (AMD EPYC).", "Of these, the runs added for the analysis of the shells (methods run: r²SCAN) used 5.6 vCPU-minutes.", "Of these, the runs added for the analysis of the Fermi level (methods run: r²SCAN) used 5.1 vCPU-minutes.", "A calculation may also rest on runs that weren't added for it."]}}